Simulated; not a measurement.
{"formula": "ZnS2O7", "space_group": "P-1", "property": "effective masses", "method": {"name": "r²SCAN without spin–orbit coupling or phonons, as the bare bands' conductivity masses, averaged over each edge's carriers at 300 K", "program": "The DFT code and BoltzTraP2 26.3.1", "known_error": "We have no test on bands as narrow as its holes', whose masses depend strongly on the functional, and whose real carriers often hop as small polarons, while in our tests the electrons' masses of 12 semiconductors were 8% off HSE06's."}, "notes": ["A carrier's mass is the harmonic mean over directions.", "The distance to the next band is the least at one k-point, among the states within 0.1 eV of the edge.", "The remaining notes are on the crystal's structure and ground state.", "The gap in r²SCAN is typically 20 to 30% too narrow, by our tests."], "values": {"electron_mass_mₑ": 0.57, "electron_masses_by_direction_mₑ": {"at 18° from the normal to the ac plane": 0.54, "at 20° from a": 0.57, "at 15° from the normal to the ab plane": 0.59}, "electron_density_of_states_mass_mₑ": 0.56, "effective_density_of_conduction_states_at_300_K_per_cm3": 1e+19, "conduction_bottom_at": "Γ", "distance_to_the_next_conduction_band_eV": 1.53, "hole_mass_mₑ": 5.3, "hole_masses_by_direction_mₑ": {"at 20° from a": 3.0, "at 12° from [11−1]": 6.0, "at 19° from [111]": 16}, "hole_density_of_states_mass_mₑ": 7.0, "effective_density_of_valence_states_at_300_K_per_cm3": 4.7e+20, "valence_top_at": "Γ", "distance_to_the_next_valence_band_eV": 0.11}, "structure": {"cell": {"a": 4.872, "b": 7.019, "c": 8.162, "alpha": 93.37, "beta": 94.23, "gamma": 107.41}, "sites": [["Zn", "1a", 0, 0, 0], ["Zn", "1h", 0.5, 0.5, 0.5], ["S", "2i", 0.0259, 0.6528, 0.2732], ["S", "2i", 0.3626, 0.7445, 0.8147], ["O", "2i", 0.0977, 0.8241, 0.1778], ["O", "2i", 0.1425, 0.8444, 0.8191], ["O", "2i", 0.1228, 0.3228, 0.5833], ["O", "2i", 0.2654, 0.5736, 0.3048], ["O", "2i", 0.2092, 0.5135, 0.8567], ["O", "2i", 0.4131, 0.1934, 0.0498], ["O", "2i", 0.4609, 0.7342, 0.6521]], "relaxed_in": "r²SCAN", "starting_structure": "a guess, made by putting other elements into another crystal's structure, and relaxing or resizing it with learned potentials"}, "ground_state": {"method": "r²SCAN", "program": "dft", "energy_above_hull_meV_per_atom": 0, "magnetic_order": "none"}, "run_times": {"this_property": ["r²SCAN single point with band energies, 5 runs (20 atoms, 40 k-points): from 9 s (bands at 106 k-points) to 22 s (bands at 320 k-points) on 16 vCPUs (AMD EPYC), summing to 67 s.", "BoltzTraP2, band interpolation and Boltzmann transport (20 atoms, 5 bands, 637 irreducible k-points): 11 s on 4 vCPUs (AMD EPYC).", "Together these used 19 vCPU-minutes."]}}